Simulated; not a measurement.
{"series": "Adsorption of SiH4 on hydroxylated Al₂O₃", "what_changes": "its form and face", "about": "These values are gathered from the members' own records, and the series may have further members that aren't given here. A pair of members is compared in the methods that have both. The methods disagree on it if two put it in opposite orders, each by more than any stated margin, and it's otherwise too close to tell if one is within that margin. Signs are counted likewise. A percentage is null where the mean size is within the margin. Agreement between methods doesn't show that they're right.", "quantities": [{"quantity": "adsorption energy, in eV", "methods_and_checks": ["Plane-wave PAW DFT, with one adsorbate in a periodic slab's cell. A learned potential proposed the poses, r²SCAN+rVV10 relaxed the best, and the other functionals took its lowest structure, which they relaxed again on metals and left as it was elsewhere, so another form may be lower in them. Each value is for the lowest structure found in which the adsorbate stays whole, counted from the clean slab and the free adsorbate, and is negative for binding. A member that reacted in every start, or in effect in its lowest structure, is missing. Reactions weren't searched for and no barrier was calculated, so a member with no remark on a lower product may be only metastable too. Members can also differ in their cell, as each one's coverage shows, and unlike surfaces in their slab's thickness and in how fully they're ended."], "members": [{"member": "hydroxylated α-Al₂O₃(0001), with 15.3 bridging OH per nm²", "note": "0.7 per nm²; no bond to the surface; its class is unchecked against measurements", "r²SCAN+rVV10": -0.3, "rev-vdW-DF2": -0.28, "RPBE-D3": -0.33, "HSE06-D3": -0.37, "ωB97M-V": -0.34}, {"member": "hydroxylated α-Al₂O₃(1-102), with 4.1 terminal OH and 4.1 bridging OH per nm²", "note": "0.8 per nm²; H partly bonded to the surface's Al at 1.87 Å; counted from a metastable form of the clean slab; its class is unchecked against measurements", "r²SCAN+rVV10": -0.54, "rev-vdW-DF2": -0.43, "RPBE-D3": -0.46, "HSE06-D3": -0.6, "ωB97M-V": -0.57}, {"member": "amorphous Al₂O₃ with 7.2 OH per nm²", "note": "0.9 per nm²; no bond to the surface, with 1 O–H bond of the slab opened; counted from a metastable form of the clean slab; its class is unchecked against measurements", "r²SCAN+rVV10": -0.46, "rev-vdW-DF2": -0.36, "RPBE-D3": -0.39, "HSE06-D3": -0.53, "ωB97M-V": -0.51}], "agreement": {"margin": 0.05, "all methods": {"on_each_member's_sign": {"agree": 3, "disagree": 0}, "on_each_pair's_order": {"agree": 3, "disagree": 0}}, "rev-vdW-DF2 against r²SCAN+rVV10": {"on_each_member's_sign": {"agree": 3, "disagree": 0}, "on_each_pair's_order": {"agree": 3, "disagree": 0}, "mean_difference": 0.0767, "mean_absolute_difference_as_percent_of_the_mean_size": 17.7, "mean_absolute_difference_in_changes_between_members_as_percent_of_their_mean_size": 37.5}, "RPBE-D3 against r²SCAN+rVV10": {"on_each_member's_sign": {"agree": 3, "disagree": 0}, "on_each_pair's_order": {"agree": 3, "disagree": 0}, "mean_difference": 0.04, "mean_absolute_difference_as_percent_of_the_mean_size": 13.8, "mean_absolute_difference_in_changes_between_members_as_percent_of_their_mean_size": 45.8}, "HSE06-D3 against r²SCAN+rVV10": {"on_each_member's_sign": {"agree": 3, "disagree": 0}, "on_each_pair's_order": {"agree": 3, "disagree": 0}, "mean_difference": -0.0667, "mean_absolute_difference_as_percent_of_the_mean_size": 15.4, "mean_absolute_difference_in_changes_between_members_as_percent_of_their_mean_size": 4.2}, "ωB97M-V against r²SCAN+rVV10": {"on_each_member's_sign": {"agree": 3, "disagree": 0}, "on_each_pair's_order": {"agree": 3, "disagree": 0}, "mean_difference": -0.04, "mean_absolute_difference_as_percent_of_the_mean_size": 9.2, "mean_absolute_difference_in_changes_between_members_as_percent_of_their_mean_size": 8.3}}}]}